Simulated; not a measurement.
{"series": "The (100) films of TiN (rock salt), with N on the upper face", "what_changes": "the thickness", "about": "These values are gathered from the members' own records, and the series may have further members that aren't given here. A pair of members is compared in the methods that have both. The methods disagree on it if two put it in opposite orders, each by more than any stated margin, and it's otherwise too close to tell if one is within that margin. Signs are counted likewise. A percentage is null where the mean size is within the margin. Agreement between methods doesn't show that they're right.", "quantities": [{"quantity": "the ballistic conductance per area along [011], in 1/(fΩ m²)", "methods_and_checks": ["Plane-wave DFT in VASP, for perfect, free-standing cuts through the crystal, relaxed in r²SCAN, and scaled to each other method's lattice. The cover has one atom in every 2 repeats of the bare film, or 5.6 per nm². It's perfectly ordered, so it changes the bands but scatters nothing. Its atoms lie 4.2 Å apart, in rows that are 4.2 Å apart and run at 45° to [011] and 0° to [001]. Sizes are nominal. The ballistic conductance counts the open channels at 300 K, and isn't a resistivity. It hasn't been checked against measurements."], "members": [{"member": "0.64 nm, of Ti6N7", "note": "In r²SCAN the cover is unstable to its molecules at this coverage.", "r²SCAN": 0.927, "PBEsol": 0.944, "RPBE": 0.909}, {"member": "1.06 nm, of Ti10N11", "note": "In r²SCAN the cover is unstable to its molecules at this coverage.", "r²SCAN": 1.07, "PBEsol": 1.09, "RPBE": 1.05}], "agreement": {"margin": 0.04, "all methods": {"on_each_member's_sign": {"agree": 2, "disagree": 0}, "on_each_pair's_order": {"agree": 1, "disagree": 0}}, "PBEsol against r²SCAN": {"on_each_member's_sign": {"agree": 2, "disagree": 0}, "on_each_pair's_order": {"agree": 1, "disagree": 0}, "mean_difference": 0.0185, "mean_absolute_difference_as_percent_of_the_mean_size": 1.9, "mean_absolute_difference_in_changes_between_members_as_percent_of_their_mean_size": 2.1}, "RPBE against r²SCAN": {"on_each_member's_sign": {"agree": 2, "disagree": 0}, "on_each_pair's_order": {"agree": 1, "disagree": 0}, "mean_difference": -0.019, "mean_absolute_difference_as_percent_of_the_mean_size": 1.9, "mean_absolute_difference_in_changes_between_members_as_percent_of_their_mean_size": 1.4}}}, {"quantity": "the ballistic conductance per area along [001], in 1/(fΩ m²)", "methods_and_checks": ["Plane-wave DFT in VASP, for perfect, free-standing cuts through the crystal, relaxed in r²SCAN, and scaled to each other method's lattice. The cover has one atom in every 2 repeats of the bare film, or 5.6 per nm². It's perfectly ordered, so it changes the bands but scatters nothing. Its atoms lie 4.2 Å apart, in rows that are 4.2 Å apart and run at 45° to [011] and 0° to [001]. Sizes are nominal. The ballistic conductance counts the open channels at 300 K, and isn't a resistivity. It hasn't been checked against measurements."], "members": [{"member": "0.64 nm, of Ti6N7", "note": "In r²SCAN the cover is unstable to its molecules at this coverage.", "r²SCAN": 0.852, "PBEsol": 0.864, "RPBE": 0.834}, {"member": "1.06 nm, of Ti10N11", "note": "In r²SCAN the cover is unstable to its molecules at this coverage.", "r²SCAN": 0.99, "PBEsol": 1.0, "RPBE": 0.97}], "agreement": {"margin": 0.03, "all methods": {"on_each_member's_sign": {"agree": 2, "disagree": 0}, "on_each_pair's_order": {"agree": 1, "disagree": 0}}, "PBEsol against r²SCAN": {"on_each_member's_sign": {"agree": 2, "disagree": 0}, "on_each_pair's_order": {"agree": 1, "disagree": 0}, "mean_difference": 0.011, "mean_absolute_difference_as_percent_of_the_mean_size": 1.2, "mean_absolute_difference_in_changes_between_members_as_percent_of_their_mean_size": 1.4}, "RPBE against r²SCAN": {"on_each_member's_sign": {"agree": 2, "disagree": 0}, "on_each_pair's_order": {"agree": 1, "disagree": 0}, "mean_difference": -0.019, "mean_absolute_difference_as_percent_of_the_mean_size": 2.1, "mean_absolute_difference_in_changes_between_members_as_percent_of_their_mean_size": 1.4}}}, {"quantity": "the adsorption energy over half a molecule, in eV", "methods_and_checks": ["Plane-wave DFT in VASP, for perfect, free-standing cuts through the crystal, relaxed in r²SCAN, and scaled to each other method's lattice. The cover has one atom in every 2 repeats of the bare film, or 5.6 per nm². It's perfectly ordered, so it changes the bands but scatters nothing. Its atoms lie 4.2 Å apart, in rows that are 4.2 Å apart and run at 45° to [011] and 0° to [001]. Sizes are nominal. The ballistic conductance counts the open channels at 300 K, and isn't a resistivity. It hasn't been checked against measurements."], "members": [{"member": "0.64 nm, of Ti6N7", "note": "In r²SCAN the cover is unstable to its molecules at this coverage.", "r²SCAN": 1.23, "PBEsol": 1.15, "RPBE": 1.52}, {"member": "1.06 nm, of Ti10N11", "note": "In r²SCAN the cover is unstable to its molecules at this coverage.", "r²SCAN": 1.17, "PBEsol": 1.11, "RPBE": 1.49}], "agreement": {"margin": 0.03, "all methods": {"on_each_member's_sign": {"agree": 2, "disagree": 0}, "on_each_pair's_order": {"agree": 0, "disagree": 0, "too_close_to_tell": 1}}, "PBEsol against r²SCAN": {"on_each_member's_sign": {"agree": 2, "disagree": 0}, "on_each_pair's_order": {"agree": 1, "disagree": 0}, "mean_difference": -0.07, "mean_absolute_difference_as_percent_of_the_mean_size": 5.8, "mean_absolute_difference_in_changes_between_members_as_percent_of_their_mean_size": 33.3}, "RPBE against r²SCAN": {"on_each_member's_sign": {"agree": 2, "disagree": 0}, "on_each_pair's_order": {"agree": 0, "disagree": 0, "too_close_to_tell": 1}, "mean_difference": 0.305, "mean_absolute_difference_as_percent_of_the_mean_size": 25.4, "mean_absolute_difference_in_changes_between_members_as_percent_of_their_mean_size": 50.0}}}]}